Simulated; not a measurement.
{"formula": "Gd2HgPb3", "space_group": "Cmmm", "property": "plasma frequency and Fermi velocity", "method": {"name": "r²SCAN", "program": "The DFT code and BoltzTraP2 26.3.1", "known_error": "In our tests on 28 metals, its plasma frequencies missed the measured ones by 13% in the median and were mostly too high, most of all in the magnets Fe and FeSn, at 1.7 and 2.6 times the measured."}, "notes": ["BoltzTraP2 interpolated the bands from 1840 irreducible k-points. The sums over the Fermi surface are at 300 K, without spin–orbit coupling. The plasma frequency is Drude's, unscreened. All electrons are taken to have one mean free path λ, which isn't calculated. Correlations that make electrons heavier are left out.", "These are the figures of the magnetic order that is given, and can change much with that order.", "The remaining notes are on the crystal's structure and ground state.", "r²SCAN can choose the wrong magnetic order in a metal."], "structure": {"cell": {"a": 4.534, "b": 15.623, "c": 4.68}, "sites": [["Gd", "4i", 0, 0.3515, 0], ["Hg", "2c", 0.5, 0, 0.5], ["Pb", "2a", 0, 0, 0], ["Pb", "4j", 0, 0.176, 0.5]], "relaxed_in": "r²SCAN", "starting_structure": "a guess, made by putting other elements into another crystal's structure, and relaxing or resizing it with learned potentials"}, "values": {"plasma_frequency_eV": 4.1, "rms_fermi_velocity_1e5_m_per_s": 6.05, "resistivity_times_mean_free_path_1e-16_ohm_m2": 19.1, "lowest_plasma_frequency_eV": 3.64, "highest_plasma_frequency_eV": 4.42, "resistivity_times_mean_free_path_along_best_axis_1e-16_ohm_m2": 15.3, "resistivity_times_mean_free_path_along_worst_axis_1e-16_ohm_m2": 24.4}, "ground_state": {"method": "r²SCAN", "program": "dft", "energy_above_hull_meV_per_atom": 0, "magnetic_order": "antiferromagnetic"}, "notes_on_the_results": {"notes": ["The plasma frequency is 4.42 eV along a, 4.19 along b and 3.64 along c, with a root mean square of 4.10. On their own k-mesh, these sums have 0.48 states per eV and atom at the Fermi level.", "The resistivity times λ is 15.3 × 10⁻¹⁶ Ω m² along a, 19.7 along b and 24.4 along c, with a harmonic mean of 19.1."]}, "run_times": {"this_property": ["r²SCAN single point with band energies, 10 runs (12 atoms, 288 k-points, spin-polarised): from 29 s (bands at 48 k-points) to 7.0 min (bands at 920 k-points) on 16 vCPUs (Intel Xeon), summing to 22 min.", "BoltzTraP2, band interpolation and Boltzmann transport, 5 runs (12 atoms, 14 bands): from 6 s (48 irreducible k-points) to 22 s (1,840 irreducible k-points) on 4 vCPUs (Intel Xeon), summing to 53 s.", "Together these used 5.9 vCPU-hours."]}}